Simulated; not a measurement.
{"formula": "MgAgP", "space_group": "P6_3/mmc", "property": "orbital make-up of the electronic states", "method": {"name": "r²SCAN, with Löwdin's projections of the states", "program": "our DFT code", "known_error": "In our tests on 61 crystals, our DFT code and VASP agreed within 0.05 eV on a centre and 1 point on a share nine times in ten, but another choice of orbitals often changes a share by 10 to 60% of itself, and typically moves a centre by 0.1 eV, or by 0.3 for an early metal's d and 0.7 for a metal's p."}, "notes": ["Our DFT code projects the states on free atoms' orbitals, made orthogonal by Löwdin's method, and our own script averages over energy, so counts and shares are approximate.", "A shell's centre is the mean energy of the middle 80% of its filled states, over all its element's atoms, and its marks are the means around their 10% and 90% points. Its count includes its share of the bonds, so a formally empty shell has one too.", "Energies are from the Fermi level, and states are counted down to −12 eV, or −17 for P 3p. A shell may have gaps between its marks, so its centre is a mean and needn't be a level. Weight in a distant band can pull a mark far out, and the centre too.", "Densities of states are of both spins, and are converged to about 5%, except beside narrow peaks and in dips. Those at the Fermi level are averaged over about 0.1 eV, so beside a steep edge they take in its tail.", "The rest of the states lies in shells that aren't named, such as most elements' outer s, or in no orbital, as between the atoms. Most metals' empty p shells aren't projected on, so their neighbours' counts and shares take in part of that weight."], "caution": "The crystal's structure or ground state is in some doubt; see the notes after the results.", "structure": {"cell": {"a": 4.246, "c": 6.95}, "sites": [["Mg", "2a", 0, 0, 0], ["Ag", "2c", "1/3", "2/3", 0.25], ["P", "2d", "1/3", "2/3", 0.75]], "relaxed_in": "r²SCAN", "starting_structure": "a guess, made by putting other elements into another crystal's structure, and relaxing or resizing it with learned potentials"}, "values": {"filled_shells": {"Ag 4d": {"electrons_per_atom": 9.8, "centre_eV": -6.2, "lower_mark_eV": -7.2, "upper_mark_eV": -4.3}, "P 3p": {"electrons_per_atom": 4.6, "centre_eV": -3.91, "lower_mark_eV": -7.2, "upper_mark_eV": -1.4}}, "states_at_the_fermi_level_per_eV_per_atom": 0.014, "mean_states_per_eV_per_atom_in_ranges_from_the_fermi_level": {"−1.5 to 0 eV": 0.18, "−0.3 to 0 eV": 0.018, "0 to 0.3 eV": 0.038, "0 to 1.5 eV": 0.35}, "shares_at_the_fermi_level_percent": {"P 3p": 62, "Ag 4d": 16, "the rest": 22}, "states_at_the_fermi_level_per_eV_per_atom_of_its_element": {"Ag 4d": 0.007, "P 3p": 0.026}}, "ground_state": {"method": "r²SCAN", "program": "our DFT code", "energy_above_hull_meV_per_atom": 284, "magnetic_order": "none"}, "notes_on_the_results": {"notes": ["Within 1.5 eV of the Fermi level the density of states, per eV and atom and averaged over about 0.1 eV, is highest (0.82) at −1.40 eV. It stays above half of that from −1.93 to −1.27 eV, which reaches beyond those 1.5 eV. Within 1.5 eV of the Fermi level it is lowest (0.009) at +0.05 eV.", "The remaining notes are on the crystal's structure and ground state.", "Another structure of this formula, one built by analogy with a form of MgCuP, in space group Pnma, lies 160 meV per atom below the crystal.", "The ground state's bands, in r²SCAN, touch or overlap only slightly, and that functional can close a real gap."]}, "run_times": {"this_property": ["Our DFT code, r²SCAN single point with density of states (6 atoms, 500 k-points, 3,240-point k-mesh for the density of states): 19 s on 4 vCPUs (Intel Xeon)."]}}